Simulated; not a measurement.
{"material": "Pm-3m PdCu₃(110) on Fm-3m NaI(110)", "family": "metals on semiconductors and insulators", "design": {"substrate": "NaI", "film": "PdCu3", "fit": 1}, "method": "One abrupt interface between two stoichiometric slabs in vacuum, at 0 K, with the film strained to the substrate. Indices are on the axes of each space group's standard setting. Each crystal was relaxed beforehand in r²SCAN+rVV10 in VASP. The learned potential PET-MAD ranked its faces and endings, and with D3 chose the arrangement, and but for magnetic metals and some other magnets set the film's thinning and inner displacements and each slab's far face, which DFT holds as they are. r²SCAN+rVV10 in our DFT code (PAW, 480 eV, dipole correction) relaxed up to 6 Å on each side of the interface, and the same atoms of each slab alone, for up to three pairs of endings. The values are those of the pair with the highest work of separation less the cost of its two cuts, which is the potential's less what the bare slabs gain in DFT. Band edges are those of the unstrained bulk crystals in HSE06, plus any spin–orbit shift from r²SCAN in VASP, lined up by the atoms' potentials in each slab's middle, and followed to the interface along any field there.", "check_against_measurements": {"summary": "The barriers were compared with published measurements on 249 pairs, whatever face was measured and with a pair's two barriers related by its measured gap, and were 0.45 eV off for electrons and 0.53 for holes (root mean square), with the largest misses on wide gaps. Their differences between two substrates under one metal beat predicting none, though for electrons only narrowly without the gaps of over 5 eV, but those between two metals on one substrate didn't: they were 0.44 eV off against 0.38, though 70% of those measured at 0.2 eV or more had the right sign. The works were compared with those of 62 pairs, mostly from liquid drops on ceramics or glass and then raised by 28% (the median by which the solid metals' calculated surface energies exceed their liquids' measured surface tensions), and were 0.76 J/m² too high on average, most of all on nitrides, SiC and diamond, and their differences were worse than predicting none (1.04 against 0.54 J/m²). The dipole is unchecked. Where two metals' barriers were calculated to differ by 0.65 eV or more, the measured difference was typically a third of that, so a ranking of metals is the calculation's, and may not hold in real contacts. The 25 electron barriers that were calculated at 0.6 eV or less, with 1.5 eV or more for holes, were 0.5 eV too low on average. About a fifth of the library was added after this comparison: most of its magnets, ordered alloys and semimetals, every crystal of over 24 atoms, and those with Pr, Nd or a noble gas. Eleven electron barriers with those metals, seven of them Cr's, were then 0.77 eV off, or 0.43 without Cr on BN, which was 2.2 eV too low. Three more were stopped unfinished.", "properties": {"electron barrier": {"bar": "missed, with an error in a change of substrate of 0.63 eV, against a bar of 0.40 and 1.31 for predicting no change", "least_change_taken_as_resolved": "0.65 eV"}, "hole barrier": {"bar": "missed, with an error in a change of substrate of 0.80 eV, against a bar of 0.40 and 1.71 for predicting no change", "least_change_taken_as_resolved": "0.8 eV"}}, "failed": {"a barrier's change between two metals on one substrate": "an error of 0.44 eV, against a bar of 0.40 and 0.38 for predicting no change", "work of separation": "an error in a change of 1.04 J/m², against a bar of 0.45 and 0.54 for predicting no change"}}, "known_limit": "Against measurements of liquid metals on crystals with a gap, this method's works of separation did worse than predicting no change. They are those of ideal, clean faces, and can be many times the measured ones, above all on diamond, SiC and nitrides. Our DFT code often warns that a k-mesh, which is shifted off Γ, lacks the crystal's symmetry. For 107 bulk crystals with that warning, the HSE06 gaps were within 0.1 eV of VASP's. Its effect on the slabs is untested.", "warnings": ["Nothing tests how far the two crystals would react in time, or whether this interface could be grown. Other faces, endings or oxygen contents can give very different values."], "substrate": {"formula": "NaI", "space_group": "Fm-3m", "lattice_lengths_A": [6.381, 6.381, 6.381], "face": "(110)", "cells_in_the_ending": 1, "outer_planes_before_relaxing": "NaI, NaI at 2.3 Å", "on_the_relaxed_bare_face": "each element's outermost atom lies at a depth of 0.0 Å for I and 0.3 Å for Na", "hse06_gap_eV": 4.47, "r2scan_rvv10_gap_without_spin_orbit_coupling_eV": 4.49, "spin_orbit_coupling_included": true, "bare_ionisation_energy_eV": 6.18, "bare_electron_affinity_eV": 1.71}, "film": {"formula": "PdCu3", "space_group": "Pm-3m", "lattice_lengths_A": [3.665, 3.665, 3.665], "face": "(110)", "cells_in_the_ending": 1, "outer_planes_before_relaxing": "PdCu, Cu₂ at 1.3 Å, PdCu at 2.6 Å", "on_the_relaxed_bare_face": "each element's outermost atom lies at a depth of 0.0 Å for Pd and 0.1 Å for Cu", "note": "The lattice lengths are the unstrained crystal's, and the bare levels the strained film's.", "bare_work_function_eV": 4.42}, "fit": "3 cells of PdCu₃(110) on 2 of NaI(110), with [1-11] along [001], in 57.6 Å² and 92 atoms; the film is strained by +0.5% and +0.5% in the plane and −0.1% along its normal", "values": {"electron_barrier_eV": 1.9, "hole_barrier_eV": 2.57, "work_of_separation_J_per_m2": 0.88, "shortest_distance_across_A": 2.66, "interface_dipole_eV": 0.82}, "standard_errors": {}, "definitions": {"electron_barrier_eV": "The substrate's conduction edge less the Fermi level.", "hole_barrier_eV": "The Fermi level less the substrate's valence edge.", "work_of_separation_J_per_m2": "The energy to part the interface into two relaxed slabs, with the film still strained.", "shortest_distance_across_A": "The shortest distance between an atom of the substrate and one of the film.", "interface_dipole_eV": "How far joining raises the film's levels against the substrate's, from where a common vacuum level puts them."}, "search": ["the learned potential PET-MAD, with D3's dispersion, relaxed 32 placings of 2 pairs of endings, and has a work of separation of 0.98 J/m² for this one", "NaI ends, before relaxing and in one cell of its face, in NaI, NaI at 2.3 Å", "PdCu₃ ends, before relaxing and in one cell of its face, in PdCu, Cu₂ at 1.3 Å, PdCu at 2.6 Å"], "other_endings": ["in the same DFT with PdCu₃ ending in Cu₂, PdCu at 1.3 Å, Cu₂ at 2.6 Å, which ranks 0.13 J/m² behind: electron barrier 1.88 eV, hole barrier 2.59 eV, dipole +1.06 eV and work of separation 0.74 J/m², with a bare work function of 4.65 eV for PdCu₃ and Cu–I nearest across (its joined cell's furthest atom, of I, moved 0.23 Å)"], "bonding": "shortest distance across 2.66 Å (Cu–I, the film's atom first); contacts within 1.17 times their covalent radii and 0.7 Å of both atoms' shortest: Cu–I 3.5 per nm² at 2.66 Å, Pd–I 3.5 per nm² at 2.74 Å, Pd–Na 6.9 per nm² at 3.01–3.11 Å, Cu–Na 10.4 per nm² at 3.16–3.35 Å", "structure": {"cell_A": [[0.0, 6.381, 0.0], [-9.024, 0.0, 0.0], [0.0, 0.0, 43.2]], "symbols": "Na I Na I Na I Na I Na I Na I Na I Na I Na I Na I Na I Na I Na I Na I Na I Na I Cu Cu Pd Cu Cu Cu Pd Cu Cu Cu Pd Cu Cu Cu Pd Cu Cu Cu Pd Cu Cu Cu Pd Cu Cu Cu Pd Cu Cu Cu Pd Cu Cu Cu Pd Cu Cu Cu Pd Cu Cu Cu Pd Cu Cu Cu Pd Cu Cu Cu Pd Cu Cu Cu Pd Cu Cu Cu Pd Cu", "substrate_atoms": 32, "positions_from_the_learned_potential_A": [[-2.26, 3.2, 7.21], [-2.25, 0.0, 6.95], [-4.51, 0.0, 9.14], [-4.51, 3.19, 9.27], [-2.26, 3.19, 11.49], [-2.26, 0.0, 11.49], [-4.51, 0.0, 13.75], [-4.51, 3.19, 13.75], [-2.26, 3.19, 16.01], [-2.26, 0.0, 16.01], [-4.51, 6.37, 18.21], [-4.52, 3.18, 18.25], [-2.25, 3.18, 20.32], [-2.24, 6.37, 20.55], [-4.49, 0.05, 22.75], [-4.43, 3.28, 22.55], [-6.77, 3.2, 7.21], [-6.77, 0.0, 6.95], [-9.02, 0.0, 9.14], [-0.0, 3.19, 9.27], [-6.77, 3.19, 11.49], [-6.77, 0.0, 11.49], [0.0, 0.0, 13.75], [0.0, 3.19, 13.75], [-6.77, 3.19, 16.01], [-6.77, 0.0, 16.01], [-9.02, 0.0, 18.21], [-9.0, 3.19, 18.25], [-6.76, 3.17, 20.4], [-6.76, 6.37, 20.57], [-9.02, 6.29, 22.75], [-0.06, 3.07, 22.55], [-7.53, 2.05, 36.25], [-8.97, 0.02, 36.25], [-8.25, 4.23, 35.16], [-6.75, 6.36, 35.14], [-9.0, 6.35, 33.8], [-7.5, 2.1, 33.8], [-6.75, 6.35, 32.54], [-8.25, 4.23, 32.55], [-7.5, 2.1, 31.27], [-9.0, 6.35, 31.27], [-8.25, 4.23, 29.98], [-6.75, 6.35, 29.98], [-9.01, 6.36, 28.71], [-7.51, 2.1, 28.72], [-6.75, 6.36, 27.45], [-8.25, 4.24, 27.42], [-7.5, 2.11, 26.17], [-8.99, 6.37, 26.11], [-8.22, 4.25, 24.87], [-6.75, 6.36, 24.97], [-1.52, 4.18, 36.25], [-2.95, 2.15, 36.25], [-2.23, 6.35, 35.16], [-0.73, 2.1, 35.14], [-2.99, 2.1, 33.8], [-1.48, 4.23, 33.8], [-0.73, 2.1, 32.54], [-2.23, 6.35, 32.55], [-1.48, 4.23, 31.27], [-2.99, 2.1, 31.27], [-2.23, 6.35, 29.98], [-0.73, 2.1, 29.98], [-2.99, 2.1, 28.72], [-1.48, 4.22, 28.72], [-0.74, 2.11, 27.42], [-2.23, 6.36, 27.44], [-1.47, 4.25, 26.14], [-3.0, 2.08, 26.14], [-2.24, 6.36, 24.92], [-0.75, 2.11, 24.91], [-4.52, 6.31, 36.25], [-5.96, 4.28, 36.25], [-5.24, 2.1, 35.16], [-3.74, 4.23, 35.14], [-6.0, 4.22, 33.8], [-4.49, 6.36, 33.8], [-3.74, 4.23, 32.54], [-5.24, 2.1, 32.55], [-4.49, 6.35, 31.27], [-5.99, 4.23, 31.27], [-5.24, 2.1, 29.98], [-3.74, 4.23, 29.98], [-5.99, 4.23, 28.72], [-4.49, 6.35, 28.71], [-3.73, 4.22, 27.42], [-5.25, 2.09, 27.42], [-4.5, 6.34, 26.11], [-6.0, 4.23, 26.16], [-5.28, 2.09, 24.87], [-3.71, 4.22, 24.91]], "relaxed_positions_A": [[-2.26, 3.2, 7.21], [-2.25, 0.0, 6.95], [-4.51, 0.0, 9.14], [-4.51, 3.19, 9.27], [-2.26, 3.19, 11.49], [-2.26, 0.0, 11.49], [-4.51, 0.0, 13.75], [-4.51, 3.19, 13.75], [-2.26, 3.19, 16.01], [-2.26, 0.0, 16.01], [-4.51, 6.37, 18.27], [-4.52, 3.18, 18.22], [-2.25, 3.18, 20.37], [-2.25, 6.37, 20.53], [-4.5, 0.05, 22.81], [-4.45, 3.28, 22.57], [-6.77, 3.2, 7.21], [-6.77, 0.0, 6.95], [-9.02, 0.0, 9.14], [-0.0, 3.19, 9.27], [-6.77, 3.19, 11.49], [-6.77, 0.0, 11.49], [0.0, 0.0, 13.75], [0.0, 3.19, 13.75], [-6.77, 3.19, 16.01], [-6.77, 0.0, 16.01], [-9.02, -0.0, 18.27], [-9.01, 3.19, 18.22], [-6.76, 3.18, 20.45], [-6.76, 6.37, 20.53], [-9.01, 6.28, 22.81], [-0.05, 3.06, 22.57], [-7.53, 2.06, 36.3], [-8.97, 0.02, 36.3], [-8.25, 4.23, 35.21], [-6.75, 6.36, 35.19], [-9.01, 6.35, 33.85], [-7.5, 2.1, 33.86], [-6.75, 6.35, 32.59], [-8.25, 4.23, 32.6], [-7.5, 2.1, 31.33], [-9.01, 6.35, 31.33], [-8.25, 4.23, 30.03], [-6.75, 6.35, 30.03], [-9.01, 6.36, 28.75], [-7.51, 2.11, 28.76], [-6.75, 6.36, 27.49], [-8.25, 4.24, 27.45], [-7.49, 2.11, 26.19], [-9.0, 6.36, 26.15], [-8.23, 4.25, 24.89], [-6.75, 6.36, 25.02], [-1.52, 4.18, 36.3], [-2.96, 2.15, 36.3], [-2.24, 6.36, 35.21], [-0.73, 2.1, 35.19], [-2.99, 2.1, 33.85], [-1.48, 4.23, 33.86], [-0.73, 2.1, 32.59], [-2.24, 6.35, 32.6], [-1.49, 4.23, 31.33], [-2.99, 2.1, 31.33], [-2.24, 6.35, 30.03], [-0.73, 2.1, 30.03], [-2.99, 2.1, 28.75], [-1.48, 4.23, 28.75], [-0.74, 2.1, 27.46], [-2.24, 6.35, 27.46], [-1.48, 4.24, 26.17], [-3.0, 2.09, 26.17], [-2.24, 6.35, 24.94], [-0.74, 2.11, 24.96], [-4.53, 6.31, 36.3], [-5.96, 4.28, 36.3], [-5.25, 2.1, 35.21], [-3.74, 4.23, 35.19], [-6.0, 4.22, 33.85], [-4.49, 6.36, 33.86], [-3.74, 4.23, 32.59], [-5.24, 2.1, 32.6], [-4.49, 6.35, 31.33], [-6.0, 4.23, 31.33], [-5.25, 2.1, 30.03], [-3.74, 4.23, 30.03], [-5.99, 4.22, 28.76], [-4.49, 6.35, 28.75], [-3.74, 4.23, 27.46], [-5.25, 2.09, 27.45], [-4.5, 6.35, 26.15], [-6.01, 4.22, 26.19], [-5.27, 2.09, 24.89], [-3.74, 4.22, 24.95]], "largest_force_eV_per_A": 0.011}, "run_times": ["structure search with the learned potential PET-MAD and D3 (92 atoms): 130 s on 16 vCPUs (Intel Xeon).", "r²SCAN+rVV10 potentials and edges of a bulk crystal in our DFT code (2 atoms): 7 s on 16 vCPUs (Intel Xeon).", "HSE06 band edges of a bulk crystal in our DFT code (2 atoms): 5 s on 16 vCPUs (AMD EPYC).", "r²SCAN+rVV10 relaxation of a slab in our DFT code, 5 runs (32 to 92 atoms): 15 to 1,894 s each on 16 vCPUs (AMD EPYC, Intel Xeon).", "r²SCAN+rVV10 single point of a slab in our DFT code, 5 runs (32 to 92 atoms): 46 to 302 s each on 16 vCPUs (AMD EPYC, Intel Xeon)."]}